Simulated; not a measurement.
{"series": "Thermal ALD from [RhCl(CO)2]2 and B2H6", "what_changes": "the film or its face", "about": "These values are gathered from the members' own records, and the series may have further members that aren't given here. A pair of members is compared in the methods that have both. The methods disagree on it if two put it in opposite orders, each by more than any stated margin, and it's otherwise too close to tell if one is within that margin. Signs are counted likewise. A percentage is null where the mean size is within the margin. Agreement between methods doesn't show that they're right.", "quantities": [{"quantity": "the lowest temperature at which the film grows, limited or not, in K", "methods_and_checks": ["Our own mean-field simulations of thermal ALD on one face of the film, every 25 °C from 50 to 650 °C, with rate constants from plane-wave DFT: rev-vdW-DF2's structures and vibrations, and each functional's single points. Doses are 10 Pa of the precursor for 2 s and 100 Pa of each co-reactant for 10 s. optB88-vdW is close kin to rev-vdW-DF2, and RPBE has no dispersion, which can give a molecule a false barrier to landing. The model has only the film's own surface and buries free carbon only where a quantity says so, so it can miss the decomposition that ends a real window. It assumes that by-products never return, so that an uphill cycle can run, that a dose of Si or B limits itself, and that just one layer of a compound film can react in a cycle, and mixes freely. It also assumes that H and a co-reactant's own species don't crowd the precursor's, though in DFT's layers they do. Many windows rest on that, so a note gives rev-vdW-DF2's value with shared crowding where it differs. Each cycle has its own list of steps, whose choice can change a carbon-bearing precursor's growth hundreds of times, and decide whether there is any. A full layer can jam, since a step's products need their whole size in it, which can give a false lack of growth. Growth can be very sensitive to those sizes: making one residue 7% smaller cut one cycle's a hundredfold, and giving fragments that differ only in H their own sizes, in place of one, moved some onsets by over 200 K, in several functionals alike. Growth counts as the film's where it's near its composition, the precursor doesn't go on depositing with its residues, and no one foreign solid stays favoured, with over one atom a nm² of its foreign elements on the face, through all the doses (in unlimited growth, the precursor's) of the last cycle, or of most of the last ones where they swing. One usually is after some dose, so a real film may be impure. Growth doesn't count as self-limited where a longer dose of the precursor, or of a co-reactant with Al or Zn, was found to raise the deposit steeply, to several layers. All four functionals put every checked deposition from a halide, a carbonyl or RuO4 too far uphill, by about half of its enthalpy's mean size, so a lack of growth, or etching, may be false even where they agree. This model missed our pass mark against published processes (70% of each outcome right, and temperatures within 50 K, better than guessing their median and 75% in order). So did an earlier version, whose cases guided its changes. It ran at its own doses, on flat faces, and is fitted to no case, but wasn't built blind to any. Growth counted, self-limited or not, at any temperature that the paper tried, unless one foreign solid stayed favoured. The figures are rev-vdW-DF2's. Its new cases are too few for a pass. Of 6 processes that grew the metal, it grew it in 3, but all of those are just old cases with one more dose. In 6 that grew an oxide or a nitride, it grew no metal, but nothing else either. For 7 precursors, its temperatures of decomposition were a mean 219 K from the published ones (42% of the absolute temperature; +162 K with its sign), or 120 K (23%; +40 K) if their carbon can become graphite, against 85 K for guessing their median. Many of the published ones are only upper bounds, and one is disputed. On the old cases, which are no test of the changes, it grew the metal in 19 of the 24 that did (RPBE in 4, and rev-vdW-DF2 in 2 if every adsorbate crowds every other), and wrongly in 3 of the 11 that didn't. It was off by 78 K (16%; +58 K) in 18 lowest reported temperatures of growth, against 47 K for guessing, and by 267 K (50%; +255 K) in 8 of decomposition, or 126 K (24%; +37 K) with graphite, against 86 K. Temperatures outside 50 to 650 °C count as those ends, and without graphite 9 of the 15 precursors didn't decompose below 650 °C. Most of the processes that grew the metal burn the ligands of Ru, Rh or Ir, and none confirms the model's growth from a chloride, or of a silicide or an aluminide. The model also missed our pass mark on published processes for Co, Cu, Ni, Pt, W and four nitrides, with no silicide or aluminide among them. They were listed beforehand, but the model was then changed after runs on closely related cycles, and a few weren't calculated. In rev-vdW-DF2 it grew the metal in 13 of 15 that did (7 if every adsorbate crowds every other, and 4 in RPBE), though two of those were only a Cu precursor's own decomposition. The count stayed at 13 until more of nitrogen's steps were added, which made it 14, but that came after these results had been seen, so the gain is no test. It grew the metal in just 2 of 12 more that had been set aside as poorer tests. It grew a conducting nitride in 2 of 10 that did, and only from 450 °C. Of 28 that gave an oxide, another nitride or nothing, it wrongly grew the conductor in 11 (4 with that crowding), and nothing in 14. With O₂ or O₃ as the only co-reactant, all 12 processes of Co, Cu, Ni and W really gave oxides, but it gave the metal in 7. It was off by a mean 122 K (23% of the absolute temperature; +89 K with its sign) in 11 lowest reported temperatures of growth, most of all on the nitrides, against 79 K for guessing their median. In 11 temperatures of decomposition, many only bounds and none on Cu or Ni, it was off by 264 K (51%; +264 K), or 135 K (26%; +84 K) with graphite, against 66 K. Those figures count as 650 °C the 2 that didn't grow below that, and the 7 that didn't decompose (1 with graphite)."], "members": [{"member": "Rh(100)", "note": "Perhaps lower in RPBE. With shared crowding, none. The cycles already deposit from 348 K in rev-vdW-DF2 (solid Rh5B4), 348 K in r²SCAN+rVV10 (solid RhB) and 323 K in optB88-vdW (solid RhB), and only the favouring of that solid keeps this from counting. How much of it would form wasn't calculated. At 100 °C rev-vdW-DF2 favours solid RhB after B2H6, by 0.70 eV an atom. The model keeps such atoms on top, for another dose to remove, so a real film may be less pure, or that solid. The precursor's carbon has no sink in the model's main runs, so any that stays shuts the face, and limits the growth by assumption. A lack of deposition by the precursor alone, or a window's upper end, is therefore no sign that it's stable. In the other limit, if its carbon can also become graphite with no barrier, which may be too easy, the precursor alone first goes on depositing at 200 °C in rev-vdW-DF2. Only bare C atoms and chains become graphite, so any other fragments can jam the face, and delay that by over 100 K. RhCl3 (which is assumed to be as volatile as RhI3) leaves as fast as its vapour pressure in the model allows at 475 to 575 °C in rev-vdW-DF2; 550 to 650 °C in r²SCAN+rVV10; 525 to 650 °C in optB88-vdW. That rate is an upper bound, and the pressure can be several powers of ten off, so any etching, onset or end of growth there is unsure. At 125 to 200 °C in rev-vdW-DF2; 150 to 275 °C in r²SCAN+rVV10; 125 to 200 °C in optB88-vdW; 100 to 175 °C in RPBE growth counts as unlimited only because it's over 30 atoms a nm². It may be saturated, since one layer of Si or B can reduce about 70. Near or below the simulated amounts of B*, DFT's layers rebuild the face or react, so their saturation is unsure, and a real face may go on reacting.", "rev-vdW-DF2": 373.0, "r²SCAN+rVV10": 423.0, "optB88-vdW": 373.0, "RPBE": 323.0}, {"member": "Rh(111)", "note": "With shared crowding, 473 K. The cycles already deposit from 373 K in rev-vdW-DF2 (solid RhB), 423 K in r²SCAN+rVV10 (solid RhB), 373 K in optB88-vdW (solid Rh5B4) and 323 K in RPBE (solid Rh5B4), and only the favouring of that solid keeps this from counting. How much of it would form wasn't calculated. At 150 °C rev-vdW-DF2 favours solid B after B2H6, by 1.11 eV an atom. The model keeps such atoms on top, for another dose to remove, so a real film may be less pure, or that solid. The precursor's carbon has no sink in the model's main runs, so any that stays shuts the face, and limits the growth by assumption. A lack of deposition by the precursor alone, or a window's upper end, is therefore no sign that it's stable. In the other limit, if its carbon can also become graphite with no barrier, which may be too easy, the precursor alone first goes on depositing at 250 °C in rev-vdW-DF2. Only bare C atoms and chains become graphite, so any other fragments can jam the face, and delay that by over 100 K. RhCl3 (which is assumed to be as volatile as RhI3) leaves as fast as its vapour pressure in the model allows at 475 to 650 °C in rev-vdW-DF2; 550 to 650 °C in r²SCAN+rVV10; 525 to 650 °C in optB88-vdW. That rate is an upper bound, and the pressure can be several powers of ten off, so any etching, onset or end of growth there is unsure. At 175 to 250 °C in rev-vdW-DF2; 225 to 300 °C in r²SCAN+rVV10; 175 to 275 °C in optB88-vdW; 125 to 150 °C in RPBE growth counts as unlimited only because it's over 30 atoms a nm². It may be saturated, since one layer of Si or B can reduce about 70. Near or below the simulated amounts of B*, DFT's layers rebuild the face or react, so their saturation is unsure, and a real face may go on reacting.", "rev-vdW-DF2": 423.0, "r²SCAN+rVV10": 473.0, "optB88-vdW": 398.0, "RPBE": 398.0}, {"member": "Rh(211)", "note": "With shared crowding, none. The cycles already deposit from 323 K in rev-vdW-DF2 (solid Rh5B4), 348 K in r²SCAN+rVV10 (solid RhB), 323 K in optB88-vdW (solid Rh5B4) and 323 K in RPBE (solid Rh5B4), and only the favouring of that solid keeps this from counting. How much of it would form wasn't calculated. In the model all sites are alike, and each fragment and top has the best place that was found, so on this face every site can act as the step's edge, and the terraces have no paths of their own. The precursor's carbon has no sink in the model's main runs, so any that stays shuts the face, and limits the growth by assumption. A lack of deposition by the precursor alone, or a window's upper end, is therefore no sign that it's stable. In the other limit, if its carbon can also become graphite with no barrier, which may be too easy, the precursor alone first goes on depositing at 175 °C in rev-vdW-DF2. Only bare C atoms and chains become graphite, so any other fragments can jam the face, and delay that by over 100 K. RhCl3 (which is assumed to be as volatile as RhI3) leaves as fast as its vapour pressure in the model allows at 475 to 575 °C in rev-vdW-DF2; 550 to 650 °C in r²SCAN+rVV10; 525 to 650 °C in optB88-vdW. That rate is an upper bound, and the pressure can be several powers of ten off, so any etching, onset or end of growth there is unsure. At 100 to 200 °C in rev-vdW-DF2; 125 to 250 °C in r²SCAN+rVV10; 75 to 200 °C in optB88-vdW; 75 to 150 °C in RPBE growth counts as unlimited only because it's over 30 atoms a nm². It may be saturated, since one layer of Si or B can reduce about 70. Near or below the simulated amounts of B*, DFT's layers rebuild the face or react, so their saturation is unsure, and a real face may go on reacting.", "rev-vdW-DF2": 373.0, "r²SCAN+rVV10": 423.0, "optB88-vdW": 348.0, "RPBE": 373.0}], "agreement": {"margin": 25.0, "all methods but RPBE": {"on_each_member's_sign": {"agree": 3, "disagree": 0}, "on_each_pair's_order": {"agree": 1, "disagree": 0, "too_close_to_tell": 2}}, "all methods": {"on_each_member's_sign": {"agree": 3, "disagree": 0}, "on_each_pair's_order": {"agree": 0, "disagree": 0, "too_close_to_tell": 3}}, "r²SCAN+rVV10 against rev-vdW-DF2": {"on_each_member's_sign": {"agree": 3, "disagree": 0}, "on_each_pair's_order": {"agree": 2, "disagree": 0, "too_close_to_tell": 1}, "mean_difference": 50.0, "mean_absolute_difference_as_percent_of_the_mean_size": 12.8, "mean_absolute_difference_in_changes_between_members_as_percent_of_their_mean_size": 0.0}, "optB88-vdW against rev-vdW-DF2": {"on_each_member's_sign": {"agree": 3, "disagree": 0}, "on_each_pair's_order": {"agree": 1, "disagree": 0, "too_close_to_tell": 2}, "mean_difference": -16.7, "mean_absolute_difference_as_percent_of_the_mean_size": 4.3, "mean_absolute_difference_in_changes_between_members_as_percent_of_their_mean_size": 50.0}, "RPBE against rev-vdW-DF2": {"on_each_member's_sign": {"agree": 3, "disagree": 0}, "on_each_pair's_order": {"agree": 1, "disagree": 0, "too_close_to_tell": 2}, "mean_difference": -25.0, "mean_absolute_difference_as_percent_of_the_mean_size": 6.4, "mean_absolute_difference_in_changes_between_members_as_percent_of_their_mean_size": 100.0}}}, {"quantity": "the lowest temperature at which the precursor by itself goes on depositing its metal, or a carbide, nitride, oxide or phosphide of it, in K", "methods_and_checks": ["Our own mean-field simulations of thermal ALD on one face of the film, every 25 °C from 50 to 650 °C, with rate constants from plane-wave DFT: rev-vdW-DF2's structures and vibrations, and each functional's single points. Doses are 10 Pa of the precursor for 2 s and 100 Pa of each co-reactant for 10 s. optB88-vdW is close kin to rev-vdW-DF2, and RPBE has no dispersion, which can give a molecule a false barrier to landing. The model has only the film's own surface and buries free carbon only where a quantity says so, so it can miss the decomposition that ends a real window. It assumes that by-products never return, so that an uphill cycle can run, that a dose of Si or B limits itself, and that just one layer of a compound film can react in a cycle, and mixes freely. It also assumes that H and a co-reactant's own species don't crowd the precursor's, though in DFT's layers they do. Many windows rest on that, so a note gives rev-vdW-DF2's value with shared crowding where it differs. Each cycle has its own list of steps, whose choice can change a carbon-bearing precursor's growth hundreds of times, and decide whether there is any. A full layer can jam, since a step's products need their whole size in it, which can give a false lack of growth. Growth can be very sensitive to those sizes: making one residue 7% smaller cut one cycle's a hundredfold, and giving fragments that differ only in H their own sizes, in place of one, moved some onsets by over 200 K, in several functionals alike. Growth counts as the film's where it's near its composition, the precursor doesn't go on depositing with its residues, and no one foreign solid stays favoured, with over one atom a nm² of its foreign elements on the face, through all the doses (in unlimited growth, the precursor's) of the last cycle, or of most of the last ones where they swing. One usually is after some dose, so a real film may be impure. Growth doesn't count as self-limited where a longer dose of the precursor, or of a co-reactant with Al or Zn, was found to raise the deposit steeply, to several layers. All four functionals put every checked deposition from a halide, a carbonyl or RuO4 too far uphill, by about half of its enthalpy's mean size, so a lack of growth, or etching, may be false even where they agree. This model missed our pass mark against published processes (70% of each outcome right, and temperatures within 50 K, better than guessing their median and 75% in order). So did an earlier version, whose cases guided its changes. It ran at its own doses, on flat faces, and is fitted to no case, but wasn't built blind to any. Growth counted, self-limited or not, at any temperature that the paper tried, unless one foreign solid stayed favoured. The figures are rev-vdW-DF2's. Its new cases are too few for a pass. Of 6 processes that grew the metal, it grew it in 3, but all of those are just old cases with one more dose. In 6 that grew an oxide or a nitride, it grew no metal, but nothing else either. For 7 precursors, its temperatures of decomposition were a mean 219 K from the published ones (42% of the absolute temperature; +162 K with its sign), or 120 K (23%; +40 K) if their carbon can become graphite, against 85 K for guessing their median. Many of the published ones are only upper bounds, and one is disputed. On the old cases, which are no test of the changes, it grew the metal in 19 of the 24 that did (RPBE in 4, and rev-vdW-DF2 in 2 if every adsorbate crowds every other), and wrongly in 3 of the 11 that didn't. It was off by 78 K (16%; +58 K) in 18 lowest reported temperatures of growth, against 47 K for guessing, and by 267 K (50%; +255 K) in 8 of decomposition, or 126 K (24%; +37 K) with graphite, against 86 K. Temperatures outside 50 to 650 °C count as those ends, and without graphite 9 of the 15 precursors didn't decompose below 650 °C. Most of the processes that grew the metal burn the ligands of Ru, Rh or Ir, and none confirms the model's growth from a chloride, or of a silicide or an aluminide. The model also missed our pass mark on published processes for Co, Cu, Ni, Pt, W and four nitrides, with no silicide or aluminide among them. They were listed beforehand, but the model was then changed after runs on closely related cycles, and a few weren't calculated. In rev-vdW-DF2 it grew the metal in 13 of 15 that did (7 if every adsorbate crowds every other, and 4 in RPBE), though two of those were only a Cu precursor's own decomposition. The count stayed at 13 until more of nitrogen's steps were added, which made it 14, but that came after these results had been seen, so the gain is no test. It grew the metal in just 2 of 12 more that had been set aside as poorer tests. It grew a conducting nitride in 2 of 10 that did, and only from 450 °C. Of 28 that gave an oxide, another nitride or nothing, it wrongly grew the conductor in 11 (4 with that crowding), and nothing in 14. With O₂ or O₃ as the only co-reactant, all 12 processes of Co, Cu, Ni and W really gave oxides, but it gave the metal in 7. It was off by a mean 122 K (23% of the absolute temperature; +89 K with its sign) in 11 lowest reported temperatures of growth, most of all on the nitrides, against 79 K for guessing their median. In 11 temperatures of decomposition, many only bounds and none on Cu or Ni, it was off by 264 K (51%; +264 K), or 135 K (26%; +84 K) with graphite, against 66 K. Those figures count as 650 °C the 2 that didn't grow below that, and the 7 that didn't decompose (1 with graphite)."], "members": [{"member": "Rh(100)", "note": "The precursor's carbon has no sink in the model's main runs, so any that stays shuts the face, and limits the growth by assumption. A lack of deposition by the precursor alone, or a window's upper end, is therefore no sign that it's stable. In the other limit, if its carbon can also become graphite with no barrier, which may be too easy, the precursor alone first goes on depositing at 200 °C in rev-vdW-DF2. Only bare C atoms and chains become graphite, so any other fragments can jam the face, and delay that by over 100 K. RhCl3 (which is assumed to be as volatile as RhI3) leaves as fast as its vapour pressure in the model allows at 475 to 575 °C in rev-vdW-DF2; 550 to 650 °C in r²SCAN+rVV10; 525 to 650 °C in optB88-vdW. That rate is an upper bound, and the pressure can be several powers of ten off, so any etching, onset or end of growth there is unsure.", "rev-vdW-DF2": 473.0, "r²SCAN+rVV10": 548.0, "optB88-vdW": 473.0, "RPBE": 448.0}, {"member": "Rh(111)", "note": "The precursor's carbon has no sink in the model's main runs, so any that stays shuts the face, and limits the growth by assumption. A lack of deposition by the precursor alone, or a window's upper end, is therefore no sign that it's stable. In the other limit, if its carbon can also become graphite with no barrier, which may be too easy, the precursor alone first goes on depositing at 250 °C in rev-vdW-DF2. Only bare C atoms and chains become graphite, so any other fragments can jam the face, and delay that by over 100 K. RhCl3 (which is assumed to be as volatile as RhI3) leaves as fast as its vapour pressure in the model allows at 475 to 650 °C in rev-vdW-DF2; 550 to 650 °C in r²SCAN+rVV10; 525 to 650 °C in optB88-vdW. That rate is an upper bound, and the pressure can be several powers of ten off, so any etching, onset or end of growth there is unsure.", "rev-vdW-DF2": 523.0, "r²SCAN+rVV10": 573.0, "optB88-vdW": 523.0, "RPBE": 423.0}, {"member": "Rh(211)", "note": "In the model all sites are alike, and each fragment and top has the best place that was found, so on this face every site can act as the step's edge, and the terraces have no paths of their own. The precursor's carbon has no sink in the model's main runs, so any that stays shuts the face, and limits the growth by assumption. A lack of deposition by the precursor alone, or a window's upper end, is therefore no sign that it's stable. In the other limit, if its carbon can also become graphite with no barrier, which may be too easy, the precursor alone first goes on depositing at 175 °C in rev-vdW-DF2. Only bare C atoms and chains become graphite, so any other fragments can jam the face, and delay that by over 100 K. RhCl3 (which is assumed to be as volatile as RhI3) leaves as fast as its vapour pressure in the model allows at 475 to 575 °C in rev-vdW-DF2; 550 to 650 °C in r²SCAN+rVV10; 525 to 650 °C in optB88-vdW. That rate is an upper bound, and the pressure can be several powers of ten off, so any etching, onset or end of growth there is unsure.", "rev-vdW-DF2": 448.0, "r²SCAN+rVV10": 498.0, "optB88-vdW": 473.0, "RPBE": 423.0}], "agreement": {"margin": 25.0, "all methods but RPBE": {"on_each_member's_sign": {"agree": 3, "disagree": 0}, "on_each_pair's_order": {"agree": 1, "disagree": 0, "too_close_to_tell": 2}}, "all methods": {"on_each_member's_sign": {"agree": 3, "disagree": 0}, "on_each_pair's_order": {"agree": 0, "disagree": 0, "too_close_to_tell": 3}}, "r²SCAN+rVV10 against rev-vdW-DF2": {"on_each_member's_sign": {"agree": 3, "disagree": 0}, "on_each_pair's_order": {"agree": 1, "disagree": 0, "too_close_to_tell": 2}, "mean_difference": 58.3, "mean_absolute_difference_as_percent_of_the_mean_size": 12.1, "mean_absolute_difference_in_changes_between_members_as_percent_of_their_mean_size": 33.3}, "optB88-vdW against rev-vdW-DF2": {"on_each_member's_sign": {"agree": 3, "disagree": 0}, "on_each_pair's_order": {"agree": 2, "disagree": 0, "too_close_to_tell": 1}, "mean_difference": 8.33, "mean_absolute_difference_as_percent_of_the_mean_size": 1.7, "mean_absolute_difference_in_changes_between_members_as_percent_of_their_mean_size": 33.3}, "RPBE against rev-vdW-DF2": {"on_each_member's_sign": {"agree": 3, "disagree": 0}, "on_each_pair's_order": {"agree": 0, "disagree": 0, "too_close_to_tell": 3}, "mean_difference": -50.0, "mean_absolute_difference_as_percent_of_the_mean_size": 10.4, "mean_absolute_difference_in_changes_between_members_as_percent_of_their_mean_size": 100.0}}}, {"quantity": "the lowest temperature at which the precursor by itself goes on depositing if its carbon can also become graphite with no barrier, in K", "methods_and_checks": ["Our own mean-field simulations of thermal ALD on one face of the film, every 25 °C from 50 to 650 °C, with rate constants from plane-wave DFT: rev-vdW-DF2's structures and vibrations, and each functional's single points. Doses are 10 Pa of the precursor for 2 s and 100 Pa of each co-reactant for 10 s. optB88-vdW is close kin to rev-vdW-DF2, and RPBE has no dispersion, which can give a molecule a false barrier to landing. The model has only the film's own surface and buries free carbon only where a quantity says so, so it can miss the decomposition that ends a real window. It assumes that by-products never return, so that an uphill cycle can run, that a dose of Si or B limits itself, and that just one layer of a compound film can react in a cycle, and mixes freely. It also assumes that H and a co-reactant's own species don't crowd the precursor's, though in DFT's layers they do. Many windows rest on that, so a note gives rev-vdW-DF2's value with shared crowding where it differs. Each cycle has its own list of steps, whose choice can change a carbon-bearing precursor's growth hundreds of times, and decide whether there is any. A full layer can jam, since a step's products need their whole size in it, which can give a false lack of growth. Growth can be very sensitive to those sizes: making one residue 7% smaller cut one cycle's a hundredfold, and giving fragments that differ only in H their own sizes, in place of one, moved some onsets by over 200 K, in several functionals alike. Growth counts as the film's where it's near its composition, the precursor doesn't go on depositing with its residues, and no one foreign solid stays favoured, with over one atom a nm² of its foreign elements on the face, through all the doses (in unlimited growth, the precursor's) of the last cycle, or of most of the last ones where they swing. One usually is after some dose, so a real film may be impure. Growth doesn't count as self-limited where a longer dose of the precursor, or of a co-reactant with Al or Zn, was found to raise the deposit steeply, to several layers. All four functionals put every checked deposition from a halide, a carbonyl or RuO4 too far uphill, by about half of its enthalpy's mean size, so a lack of growth, or etching, may be false even where they agree. This model missed our pass mark against published processes (70% of each outcome right, and temperatures within 50 K, better than guessing their median and 75% in order). So did an earlier version, whose cases guided its changes. It ran at its own doses, on flat faces, and is fitted to no case, but wasn't built blind to any. Growth counted, self-limited or not, at any temperature that the paper tried, unless one foreign solid stayed favoured. The figures are rev-vdW-DF2's. Its new cases are too few for a pass. Of 6 processes that grew the metal, it grew it in 3, but all of those are just old cases with one more dose. In 6 that grew an oxide or a nitride, it grew no metal, but nothing else either. For 7 precursors, its temperatures of decomposition were a mean 219 K from the published ones (42% of the absolute temperature; +162 K with its sign), or 120 K (23%; +40 K) if their carbon can become graphite, against 85 K for guessing their median. Many of the published ones are only upper bounds, and one is disputed. On the old cases, which are no test of the changes, it grew the metal in 19 of the 24 that did (RPBE in 4, and rev-vdW-DF2 in 2 if every adsorbate crowds every other), and wrongly in 3 of the 11 that didn't. It was off by 78 K (16%; +58 K) in 18 lowest reported temperatures of growth, against 47 K for guessing, and by 267 K (50%; +255 K) in 8 of decomposition, or 126 K (24%; +37 K) with graphite, against 86 K. Temperatures outside 50 to 650 °C count as those ends, and without graphite 9 of the 15 precursors didn't decompose below 650 °C. Most of the processes that grew the metal burn the ligands of Ru, Rh or Ir, and none confirms the model's growth from a chloride, or of a silicide or an aluminide. The model also missed our pass mark on published processes for Co, Cu, Ni, Pt, W and four nitrides, with no silicide or aluminide among them. They were listed beforehand, but the model was then changed after runs on closely related cycles, and a few weren't calculated. In rev-vdW-DF2 it grew the metal in 13 of 15 that did (7 if every adsorbate crowds every other, and 4 in RPBE), though two of those were only a Cu precursor's own decomposition. The count stayed at 13 until more of nitrogen's steps were added, which made it 14, but that came after these results had been seen, so the gain is no test. It grew the metal in just 2 of 12 more that had been set aside as poorer tests. It grew a conducting nitride in 2 of 10 that did, and only from 450 °C. Of 28 that gave an oxide, another nitride or nothing, it wrongly grew the conductor in 11 (4 with that crowding), and nothing in 14. With O₂ or O₃ as the only co-reactant, all 12 processes of Co, Cu, Ni and W really gave oxides, but it gave the metal in 7. It was off by a mean 122 K (23% of the absolute temperature; +89 K with its sign) in 11 lowest reported temperatures of growth, most of all on the nitrides, against 79 K for guessing their median. In 11 temperatures of decomposition, many only bounds and none on Cu or Ni, it was off by 264 K (51%; +264 K), or 135 K (26%; +84 K) with graphite, against 66 K. Those figures count as 650 °C the 2 that didn't grow below that, and the 7 that didn't decompose (1 with graphite)."], "members": [{"member": "Rh(100)", "note": "The precursor's carbon has no sink in the model's main runs, so any that stays shuts the face, and limits the growth by assumption. A lack of deposition by the precursor alone, or a window's upper end, is therefore no sign that it's stable. In the other limit, if its carbon can also become graphite with no barrier, which may be too easy, the precursor alone first goes on depositing at 200 °C in rev-vdW-DF2. Only bare C atoms and chains become graphite, so any other fragments can jam the face, and delay that by over 100 K. RhCl3 (which is assumed to be as volatile as RhI3) leaves as fast as its vapour pressure in the model allows at 475 to 575 °C in rev-vdW-DF2; 550 to 650 °C in r²SCAN+rVV10; 525 to 650 °C in optB88-vdW. That rate is an upper bound, and the pressure can be several powers of ten off, so any etching, onset or end of growth there is unsure.", "rev-vdW-DF2": 473.0, "r²SCAN+rVV10": 548.0, "optB88-vdW": 473.0, "RPBE": 448.0}, {"member": "Rh(111)", "note": "The precursor's carbon has no sink in the model's main runs, so any that stays shuts the face, and limits the growth by assumption. A lack of deposition by the precursor alone, or a window's upper end, is therefore no sign that it's stable. In the other limit, if its carbon can also become graphite with no barrier, which may be too easy, the precursor alone first goes on depositing at 250 °C in rev-vdW-DF2. Only bare C atoms and chains become graphite, so any other fragments can jam the face, and delay that by over 100 K. RhCl3 (which is assumed to be as volatile as RhI3) leaves as fast as its vapour pressure in the model allows at 475 to 650 °C in rev-vdW-DF2; 550 to 650 °C in r²SCAN+rVV10; 525 to 650 °C in optB88-vdW. That rate is an upper bound, and the pressure can be several powers of ten off, so any etching, onset or end of growth there is unsure.", "rev-vdW-DF2": 523.0, "r²SCAN+rVV10": 573.0, "optB88-vdW": 523.0, "RPBE": 423.0}, {"member": "Rh(211)", "note": "In the model all sites are alike, and each fragment and top has the best place that was found, so on this face every site can act as the step's edge, and the terraces have no paths of their own. The precursor's carbon has no sink in the model's main runs, so any that stays shuts the face, and limits the growth by assumption. A lack of deposition by the precursor alone, or a window's upper end, is therefore no sign that it's stable. In the other limit, if its carbon can also become graphite with no barrier, which may be too easy, the precursor alone first goes on depositing at 175 °C in rev-vdW-DF2. Only bare C atoms and chains become graphite, so any other fragments can jam the face, and delay that by over 100 K. RhCl3 (which is assumed to be as volatile as RhI3) leaves as fast as its vapour pressure in the model allows at 475 to 575 °C in rev-vdW-DF2; 550 to 650 °C in r²SCAN+rVV10; 525 to 650 °C in optB88-vdW. That rate is an upper bound, and the pressure can be several powers of ten off, so any etching, onset or end of growth there is unsure.", "rev-vdW-DF2": 448.0, "r²SCAN+rVV10": 498.0, "optB88-vdW": 473.0, "RPBE": 423.0}], "agreement": {"margin": 25.0, "all methods but RPBE": {"on_each_member's_sign": {"agree": 3, "disagree": 0}, "on_each_pair's_order": {"agree": 1, "disagree": 0, "too_close_to_tell": 2}}, "all methods": {"on_each_member's_sign": {"agree": 3, "disagree": 0}, "on_each_pair's_order": {"agree": 0, "disagree": 0, "too_close_to_tell": 3}}, "r²SCAN+rVV10 against rev-vdW-DF2": {"on_each_member's_sign": {"agree": 3, "disagree": 0}, "on_each_pair's_order": {"agree": 1, "disagree": 0, "too_close_to_tell": 2}, "mean_difference": 58.3, "mean_absolute_difference_as_percent_of_the_mean_size": 12.1, "mean_absolute_difference_in_changes_between_members_as_percent_of_their_mean_size": 33.3}, "optB88-vdW against rev-vdW-DF2": {"on_each_member's_sign": {"agree": 3, "disagree": 0}, "on_each_pair's_order": {"agree": 2, "disagree": 0, "too_close_to_tell": 1}, "mean_difference": 8.33, "mean_absolute_difference_as_percent_of_the_mean_size": 1.7, "mean_absolute_difference_in_changes_between_members_as_percent_of_their_mean_size": 33.3}, "RPBE against rev-vdW-DF2": {"on_each_member's_sign": {"agree": 3, "disagree": 0}, "on_each_pair's_order": {"agree": 0, "disagree": 0, "too_close_to_tell": 3}, "mean_difference": -50.0, "mean_absolute_difference_as_percent_of_the_mean_size": 10.4, "mean_absolute_difference_in_changes_between_members_as_percent_of_their_mean_size": 100.0}}}, {"quantity": "the width of the film's window of self-limited growth up to 400 °C, in K (25 for each temperature in it)", "methods_and_checks": ["Our own mean-field simulations of thermal ALD on one face of the film, every 25 °C from 50 to 650 °C, with rate constants from plane-wave DFT: rev-vdW-DF2's structures and vibrations, and each functional's single points. Doses are 10 Pa of the precursor for 2 s and 100 Pa of each co-reactant for 10 s. optB88-vdW is close kin to rev-vdW-DF2, and RPBE has no dispersion, which can give a molecule a false barrier to landing. The model has only the film's own surface and buries free carbon only where a quantity says so, so it can miss the decomposition that ends a real window. It assumes that by-products never return, so that an uphill cycle can run, that a dose of Si or B limits itself, and that just one layer of a compound film can react in a cycle, and mixes freely. It also assumes that H and a co-reactant's own species don't crowd the precursor's, though in DFT's layers they do. Many windows rest on that, so a note gives rev-vdW-DF2's value with shared crowding where it differs. Each cycle has its own list of steps, whose choice can change a carbon-bearing precursor's growth hundreds of times, and decide whether there is any. A full layer can jam, since a step's products need their whole size in it, which can give a false lack of growth. Growth can be very sensitive to those sizes: making one residue 7% smaller cut one cycle's a hundredfold, and giving fragments that differ only in H their own sizes, in place of one, moved some onsets by over 200 K, in several functionals alike. Growth counts as the film's where it's near its composition, the precursor doesn't go on depositing with its residues, and no one foreign solid stays favoured, with over one atom a nm² of its foreign elements on the face, through all the doses (in unlimited growth, the precursor's) of the last cycle, or of most of the last ones where they swing. One usually is after some dose, so a real film may be impure. Growth doesn't count as self-limited where a longer dose of the precursor, or of a co-reactant with Al or Zn, was found to raise the deposit steeply, to several layers. All four functionals put every checked deposition from a halide, a carbonyl or RuO4 too far uphill, by about half of its enthalpy's mean size, so a lack of growth, or etching, may be false even where they agree. This model missed our pass mark against published processes (70% of each outcome right, and temperatures within 50 K, better than guessing their median and 75% in order). So did an earlier version, whose cases guided its changes. It ran at its own doses, on flat faces, and is fitted to no case, but wasn't built blind to any. Growth counted, self-limited or not, at any temperature that the paper tried, unless one foreign solid stayed favoured. The figures are rev-vdW-DF2's. Its new cases are too few for a pass. Of 6 processes that grew the metal, it grew it in 3, but all of those are just old cases with one more dose. In 6 that grew an oxide or a nitride, it grew no metal, but nothing else either. For 7 precursors, its temperatures of decomposition were a mean 219 K from the published ones (42% of the absolute temperature; +162 K with its sign), or 120 K (23%; +40 K) if their carbon can become graphite, against 85 K for guessing their median. Many of the published ones are only upper bounds, and one is disputed. On the old cases, which are no test of the changes, it grew the metal in 19 of the 24 that did (RPBE in 4, and rev-vdW-DF2 in 2 if every adsorbate crowds every other), and wrongly in 3 of the 11 that didn't. It was off by 78 K (16%; +58 K) in 18 lowest reported temperatures of growth, against 47 K for guessing, and by 267 K (50%; +255 K) in 8 of decomposition, or 126 K (24%; +37 K) with graphite, against 86 K. Temperatures outside 50 to 650 °C count as those ends, and without graphite 9 of the 15 precursors didn't decompose below 650 °C. Most of the processes that grew the metal burn the ligands of Ru, Rh or Ir, and none confirms the model's growth from a chloride, or of a silicide or an aluminide. The model also missed our pass mark on published processes for Co, Cu, Ni, Pt, W and four nitrides, with no silicide or aluminide among them. They were listed beforehand, but the model was then changed after runs on closely related cycles, and a few weren't calculated. In rev-vdW-DF2 it grew the metal in 13 of 15 that did (7 if every adsorbate crowds every other, and 4 in RPBE), though two of those were only a Cu precursor's own decomposition. The count stayed at 13 until more of nitrogen's steps were added, which made it 14, but that came after these results had been seen, so the gain is no test. It grew the metal in just 2 of 12 more that had been set aside as poorer tests. It grew a conducting nitride in 2 of 10 that did, and only from 450 °C. Of 28 that gave an oxide, another nitride or nothing, it wrongly grew the conductor in 11 (4 with that crowding), and nothing in 14. With O₂ or O₃ as the only co-reactant, all 12 processes of Co, Cu, Ni and W really gave oxides, but it gave the metal in 7. It was off by a mean 122 K (23% of the absolute temperature; +89 K with its sign) in 11 lowest reported temperatures of growth, most of all on the nitrides, against 79 K for guessing their median. In 11 temperatures of decomposition, many only bounds and none on Cu or Ni, it was off by 264 K (51%; +264 K), or 135 K (26%; +84 K) with graphite, against 66 K. Those figures count as 650 °C the 2 that didn't grow below that, and the 7 that didn't decompose (1 with graphite)."], "members": [{"member": "Rh(100)", "note": "With shared crowding, 0 K. At 100 °C rev-vdW-DF2 favours solid RhB after B2H6, by 0.70 eV an atom. The model keeps such atoms on top, for another dose to remove, so a real film may be less pure, or that solid. The precursor's carbon has no sink in the model's main runs, so any that stays shuts the face, and limits the growth by assumption. A lack of deposition by the precursor alone, or a window's upper end, is therefore no sign that it's stable. In the other limit, if its carbon can also become graphite with no barrier, which may be too easy, the precursor alone first goes on depositing at 200 °C in rev-vdW-DF2. Only bare C atoms and chains become graphite, so any other fragments can jam the face, and delay that by over 100 K. RhCl3 (which is assumed to be as volatile as RhI3) leaves as fast as its vapour pressure in the model allows at 475 to 575 °C in rev-vdW-DF2; 550 to 650 °C in r²SCAN+rVV10; 525 to 650 °C in optB88-vdW. That rate is an upper bound, and the pressure can be several powers of ten off, so any etching, onset or end of growth there is unsure. At 125 to 200 °C in rev-vdW-DF2; 150 to 275 °C in r²SCAN+rVV10; 125 to 200 °C in optB88-vdW; 100 to 175 °C in RPBE growth counts as unlimited only because it's over 30 atoms a nm². It may be saturated, since one layer of Si or B can reduce about 70. Near or below the simulated amounts of B*, DFT's layers rebuild the face or react, so their saturation is unsure, and a real face may go on reacting.", "rev-vdW-DF2": 25.0, "r²SCAN+rVV10": 0.0, "optB88-vdW": 25.0, "RPBE": 50.0}, {"member": "Rh(111)", "note": "With shared crowding, 50 K. At 150 °C rev-vdW-DF2 favours solid B after B2H6, by 1.11 eV an atom. The model keeps such atoms on top, for another dose to remove, so a real film may be less pure, or that solid. The precursor's carbon has no sink in the model's main runs, so any that stays shuts the face, and limits the growth by assumption. A lack of deposition by the precursor alone, or a window's upper end, is therefore no sign that it's stable. In the other limit, if its carbon can also become graphite with no barrier, which may be too easy, the precursor alone first goes on depositing at 250 °C in rev-vdW-DF2. Only bare C atoms and chains become graphite, so any other fragments can jam the face, and delay that by over 100 K. RhCl3 (which is assumed to be as volatile as RhI3) leaves as fast as its vapour pressure in the model allows at 475 to 650 °C in rev-vdW-DF2; 550 to 650 °C in r²SCAN+rVV10; 525 to 650 °C in optB88-vdW. That rate is an upper bound, and the pressure can be several powers of ten off, so any etching, onset or end of growth there is unsure. At 175 to 250 °C in rev-vdW-DF2; 225 to 300 °C in r²SCAN+rVV10; 175 to 275 °C in optB88-vdW; 125 to 150 °C in RPBE growth counts as unlimited only because it's over 30 atoms a nm². It may be saturated, since one layer of Si or B can reduce about 70. Near or below the simulated amounts of B*, DFT's layers rebuild the face or react, so their saturation is unsure, and a real face may go on reacting.", "rev-vdW-DF2": 25.0, "r²SCAN+rVV10": 25.0, "optB88-vdW": 50.0, "RPBE": 0.0}, {"member": "Rh(211)", "note": "In the model all sites are alike, and each fragment and top has the best place that was found, so on this face every site can act as the step's edge, and the terraces have no paths of their own. The precursor's carbon has no sink in the model's main runs, so any that stays shuts the face, and limits the growth by assumption. A lack of deposition by the precursor alone, or a window's upper end, is therefore no sign that it's stable. In the other limit, if its carbon can also become graphite with no barrier, which may be too easy, the precursor alone first goes on depositing at 175 °C in rev-vdW-DF2. Only bare C atoms and chains become graphite, so any other fragments can jam the face, and delay that by over 100 K. RhCl3 (which is assumed to be as volatile as RhI3) leaves as fast as its vapour pressure in the model allows at 475 to 575 °C in rev-vdW-DF2; 550 to 650 °C in r²SCAN+rVV10; 525 to 650 °C in optB88-vdW. That rate is an upper bound, and the pressure can be several powers of ten off, so any etching, onset or end of growth there is unsure. At 100 to 200 °C in rev-vdW-DF2; 125 to 250 °C in r²SCAN+rVV10; 75 to 200 °C in optB88-vdW; 75 to 150 °C in RPBE growth counts as unlimited only because it's over 30 atoms a nm². It may be saturated, since one layer of Si or B can reduce about 70. Near or below the simulated amounts of B*, DFT's layers rebuild the face or react, so their saturation is unsure, and a real face may go on reacting.", "rev-vdW-DF2": 0.0, "r²SCAN+rVV10": 0.0, "optB88-vdW": 0.0, "RPBE": 0.0}], "agreement": {"margin": 25.0, "all methods but RPBE": {"on_each_member's_sign": {"agree": 0, "disagree": 0, "too_close_to_tell": 3}, "on_each_pair's_order": {"agree": 0, "disagree": 0, "too_close_to_tell": 3}}, "all methods": {"on_each_member's_sign": {"agree": 0, "disagree": 0, "too_close_to_tell": 3}, "on_each_pair's_order": {"agree": 0, "disagree": 0, "too_close_to_tell": 3}}, "r²SCAN+rVV10 against rev-vdW-DF2": {"on_each_member's_sign": {"agree": 0, "disagree": 0, "too_close_to_tell": 3}, "on_each_pair's_order": {"agree": 0, "disagree": 0, "too_close_to_tell": 3}, "mean_difference": -8.33, "mean_absolute_difference_as_percent_of_the_mean_size": null, "mean_absolute_difference_in_changes_between_members_as_percent_of_their_mean_size": null}, "optB88-vdW against rev-vdW-DF2": {"on_each_member's_sign": {"agree": 0, "disagree": 0, "too_close_to_tell": 3}, "on_each_pair's_order": {"agree": 0, "disagree": 0, "too_close_to_tell": 3}, "mean_difference": 8.33, "mean_absolute_difference_as_percent_of_the_mean_size": null, "mean_absolute_difference_in_changes_between_members_as_percent_of_their_mean_size": null}, "RPBE against rev-vdW-DF2": {"on_each_member's_sign": {"agree": 0, "disagree": 0, "too_close_to_tell": 3}, "on_each_pair's_order": {"agree": 0, "disagree": 0, "too_close_to_tell": 3}, "mean_difference": 0.0, "mean_absolute_difference_as_percent_of_the_mean_size": null, "mean_absolute_difference_in_changes_between_members_as_percent_of_their_mean_size": null}}}]}